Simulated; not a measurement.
{"formula": "Hf4Rh5Pt", "space_group": "C2/m", "property": "plasma frequency and Fermi velocity", "method": {"name": "r²SCAN", "program": "The DFT code and BoltzTraP2 26.3.1", "known_error": "In our tests on 28 metals, its plasma frequencies missed the measured ones by 13% in the median and were mostly too high, most of all in the magnets Fe and FeSn, at 1.7 and 2.6 times the measured."}, "notes": ["BoltzTraP2 interpolated the bands from 947 irreducible k-points. The sums over the Fermi surface are at 300 K, without spin–orbit coupling. The plasma frequency is Drude's, unscreened. All electrons are taken to have one mean free path λ, which isn't calculated. Correlations that make electrons heavier are left out."], "values": {"plasma_frequency_eV": 3.01, "rms_fermi_velocity_1e5_m_per_s": 4.27, "resistivity_times_mean_free_path_1e-16_ohm_m2": 24.1, "lowest_plasma_frequency_eV": 2.67, "highest_plasma_frequency_eV": 3.37, "resistivity_times_mean_free_path_along_best_axis_1e-16_ohm_m2": 19.1, "resistivity_times_mean_free_path_along_worst_axis_1e-16_ohm_m2": 30.8}, "structure": {"cell": {"a": 14.745, "b": 4.27, "c": 5.575, "beta": 109.79}, "sites": [["Hf", "4i", 0.1988, 0, 0.6272], ["Hf", "4i", 0.4161, 0, 0.1499], ["Rh", "2a", 0, 0, 0], ["Rh", "4i", 0.2057, 0, 0.12], ["Rh", "4i", 0.3861, 0, 0.6435], ["Pt", "2c", 0, 0, 0.5]], "relaxed_in": "r²SCAN", "starting_structure": "a guess, made by putting other elements into another crystal's structure, and relaxing or resizing it with learned potentials"}, "ground_state": {"method": "r²SCAN", "program": "dft", "energy_above_hull_meV_per_atom": 13, "magnetic_order": "none"}, "notes_on_the_results": {"notes": ["The plasma frequency is 3.37 eV at 5° from c, 2.95 at 5° from the normal to the bc plane and 2.67 along b, with a root mean square of 3.01. On their own k-mesh, these sums have 0.31 states per eV and atom at the Fermi level.", "The resistivity times λ is 19.1 × 10⁻¹⁶ Ω m² at 8° from the normal to the ab plane, 25.4 at 8° from a and 30.8 along b, with a harmonic mean of 24.1."]}, "run_times": {"this_property": ["r²SCAN single point with band energies, 5 runs (10 atoms, 315 k-points): from 13 s (bands at 320 k-points) to 25 s (bands at 128 k-points) on 16 vCPUs, summing to 96 s.", "BoltzTraP2, band interpolation and Boltzmann transport, 3 runs (10 atoms, 5 bands): from 3 s (128 irreducible k-points) to 7 s (947 irreducible k-points) on 4 vCPUs (AMD EPYC), summing to 13 s.", "Together these used 26 vCPU-minutes."]}}